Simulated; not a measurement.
{"material": "Pm-3n V₃Si(111) on P6₃/mmc InGaO₃(0001)", "family": "metals on semiconductors and insulators", "design": {"substrate": "InGaO3", "film": "V3Si", "fit": 1}, "method": "One abrupt interface between two stoichiometric slabs in vacuum, at 0 K, with the film strained to the substrate. Indices are on the axes of each space group's standard setting. Each crystal was relaxed beforehand in r²SCAN+rVV10 in VASP. The learned potential PET-MAD ranked its faces and endings, and with D3 chose the arrangement, and but for magnetic metals and some other magnets set the film's thinning and inner displacements and each slab's far face, which DFT holds as they are. r²SCAN+rVV10 in our DFT code (PAW, 480 eV, dipole correction) relaxed up to 6 Å on each side of the interface, and the same atoms of each slab alone, for up to three pairs of endings. The values are those of the pair with the highest work of separation less the cost of its two cuts, which is the potential's less what the bare slabs gain in DFT. Band edges are those of the unstrained bulk crystals in HSE06, plus any spin–orbit shift from r²SCAN in VASP, lined up by the atoms' potentials in each slab's middle, and followed to the interface along any field there.", "check_against_measurements": {"summary": "The barriers were compared with published measurements on 249 pairs, whatever face was measured and with a pair's two barriers related by its measured gap, and were 0.45 eV off for electrons and 0.53 for holes (root mean square), with the largest misses on wide gaps. Their differences between two substrates under one metal beat predicting none, though for electrons only narrowly without the gaps of over 5 eV, but those between two metals on one substrate didn't: they were 0.44 eV off against 0.38, though 70% of those measured at 0.2 eV or more had the right sign. The works were compared with those of 62 pairs, mostly from liquid drops on ceramics or glass and then raised by 28% (the median by which the solid metals' calculated surface energies exceed their liquids' measured surface tensions), and were 0.76 J/m² too high on average, most of all on nitrides, SiC and diamond, and their differences were worse than predicting none (1.04 against 0.54 J/m²). The dipole is unchecked. Where two metals' barriers were calculated to differ by 0.65 eV or more, the measured difference was typically a third of that, so a ranking of metals is the calculation's, and may not hold in real contacts. The 25 electron barriers that were calculated at 0.6 eV or less, with 1.5 eV or more for holes, were 0.5 eV too low on average. About a fifth of the library was added after this comparison: most of its magnets, ordered alloys and semimetals, every crystal of over 24 atoms, and those with Pr, Nd or a noble gas. Eleven electron barriers with those metals, seven of them Cr's, were then 0.77 eV off, or 0.43 without Cr on BN, which was 2.2 eV too low. Three more were stopped unfinished.", "properties": {"electron barrier": {"bar": "missed, with an error in a change of substrate of 0.63 eV, against a bar of 0.40 and 1.31 for predicting no change", "least_change_taken_as_resolved": "0.65 eV"}, "hole barrier": {"bar": "missed, with an error in a change of substrate of 0.80 eV, against a bar of 0.40 and 1.71 for predicting no change", "least_change_taken_as_resolved": "0.8 eV"}}, "failed": {"a barrier's change between two metals on one substrate": "an error of 0.44 eV, against a bar of 0.40 and 0.38 for predicting no change", "work of separation": "an error in a change of 1.04 J/m², against a bar of 0.45 and 0.54 for predicting no change"}}, "known_limit": "Against measurements of liquid metals on crystals with a gap, this method's works of separation did worse than predicting no change. They are those of ideal, clean faces, and can be many times the measured ones, above all on diamond, SiC and nitrides.", "warnings": ["V₃Si is taken to have no magnetic order, and so has no spin here, whether or not r²SCAN would give it a moment.", "Nothing tests how far the two crystals would react in time, or whether this interface could be grown. Other faces, endings or oxygen contents can give very different values."], "caution": "Some of these results are doubtful; see the notes after them.", "substrate": {"formula": "InGaO3", "space_group": "P6_3/mmc", "lattice_lengths_A": [3.322, 3.322, 12.027], "face": "(0001)", "cells_in_the_ending": 2, "outer_planes_before_relaxing": "GaO, O₂ at 2.0 Å", "on_the_relaxed_bare_face": "each element's outermost atom lies at a depth of 0.0 Å for O, 0.7 Å for Ga and 3.5 Å for In", "hse06_gap_eV": 3.3, "r2scan_rvv10_gap_without_spin_orbit_coupling_eV": 2.19, "spin_orbit_coupling_included": true, "bare_ionisation_energy_eV": 8.01, "bare_electron_affinity_eV": 4.71}, "film": {"formula": "V3Si", "space_group": "Pm-3n", "lattice_lengths_A": [4.673, 4.673, 4.673], "face": "(111)", "cells_in_the_ending": 1, "outer_planes_before_relaxing": "V₃, Si at 0.7 Å, V₃ at 1.3 Å, Si at 2.0 Å", "on_the_relaxed_bare_face": "each element's outermost atom lies at a depth of 0.0 Å for V and 0.6 Å for Si", "note": "The lattice lengths are the unstrained crystal's, and the bare levels the strained film's.", "bare_work_function_eV": 3.92}, "fit": "1 cell of V₃Si(111) on 4 of InGaO₃(0001), with [01-1] along [11-20], in 38.2 Å² and 96 atoms; the film is strained by +0.5% and +0.5% in the plane and −0.4% along its normal", "values": {"electron_barrier_eV": -0.27, "hole_barrier_eV": 3.57, "work_of_separation_J_per_m2": 3.78, "shortest_distance_across_A": 1.8, "interface_dipole_eV": -0.52}, "standard_errors": {"electron_barrier_eV": 0.27, "hole_barrier_eV": 0.27, "interface_dipole_eV": 0.27}, "definitions": {"electron_barrier_eV": "The substrate's conduction edge less the Fermi level.", "hole_barrier_eV": "The Fermi level less the substrate's valence edge.", "work_of_separation_J_per_m2": "The energy to part the interface into two relaxed slabs, with the film still strained.", "shortest_distance_across_A": "The shortest distance between an atom of the substrate and one of the film.", "interface_dipole_eV": "How far joining raises the film's levels against the substrate's, from where a common vacuum level puts them.", "standard_errors": "Rough allowances for tied endings, a field in a slab, charge in r²SCAN's bands or a semimetal's gap on the k-mesh. They aren't statistical, and leave out the method's own error."}, "search": ["the learned potential PET-MAD, with D3's dispersion, relaxed 32 placings of 2 pairs of endings, and has a work of separation of 3.97 J/m² for this one", "InGaO₃(0001) is made neutral by a partly filled outer plane, and ends, before relaxing and in 2 cells of its face, in GaO, O₂ at 2.0 Å", "V₃Si ends, before relaxing and in one cell of its face, in V₃, Si at 0.7 Å, V₃ at 1.3 Å, Si at 2.0 Å"], "other_endings": ["in the same DFT with V₃Si ending in Si, V₃ at 0.7 Å, Si at 1.3 Å, V₃ at 2.0 Å, which ranks 1.04 J/m² behind: electron barrier −0.01 eV, hole barrier 3.31 eV, dipole −0.60 eV and work of separation 2.74 J/m², with a bare work function of 4.10 eV for V₃Si and V–O nearest across (its joined cell's furthest atom, of Ga, moved 1.67 Å; less sure, for charge in r²SCAN's own bands, a negative barrier, a rearranged joined cell and the start of a reaction or of mixing)"], "bonding": "shortest distance across 1.80 Å (Si–O, the film's atom first); contacts within 1.17 times their covalent radii and 0.7 Å of both atoms' shortest: Si–O 2.6 per nm² at 1.80 Å, V–O 20.9 per nm² at 1.84–2.29 Å, V–Ga 13.1 per nm² at 2.40–2.84 Å", "structure": {"cell_A": [[-6.643, 0.0, 0.0], [3.322, -5.753, 0.0], [0.0, 0.0, 44.8]], "symbols": "Ga O O O In In O O Ga O Ga O O O In In O O Ga O Ga O O O In In O O O Ga Ga O O O In In O O Ga O Ga O O O In In O O Ga O Ga O O O In In O O O Ga Si V V V Si V V V Si V V V Si V V V Si V V V Si V V V Si V V V Si V V V Si V V V", "substrate_atoms": 60, "positions_from_the_learned_potential_A": [[-1.29, -4.58, 7.94], [-2.06, -3.11, 7.24], [-0.04, -1.94, 9.8], [-1.62, -4.77, 9.72], [1.62, -2.9, 10.76], [-1.63, -2.86, 10.92], [-1.67, -0.96, 11.92], [-3.31, -3.83, 11.85], [-1.66, -0.96, 13.84], [1.66, -2.88, 13.84], [-3.32, -3.84, 13.84], [-1.66, -2.88, 13.84], [-1.66, -0.96, 15.8], [-3.32, -3.84, 15.8], [1.66, -2.88, 16.85], [-1.66, -2.88, 16.85], [-0.0, -1.92, 17.9], [-1.66, -4.79, 17.9], [-0.0, -1.92, 19.85], [1.66, -2.88, 19.85], [-1.66, -4.79, 19.85], [-1.66, -2.88, 19.85], [-0.08, -1.91, 21.78], [-1.59, -4.76, 21.94], [-4.97, -2.88, 22.48], [-1.62, -2.85, 23.01], [-1.71, -0.96, 24.07], [-3.35, -3.86, 23.9], [-0.35, -5.61, 25.38], [-3.72, -4.02, 25.76], [-2.95, -1.71, 7.94], [-3.72, -0.23, 7.24], [1.62, -4.82, 9.8], [-3.28, -1.89, 9.72], [-0.04, -0.02, 10.76], [0.03, -5.73, 10.92], [-0.01, -3.84, 11.92], [-4.97, -0.95, 11.85], [-0.0, -3.84, 13.84], [0.0, 0.0, 13.84], [-4.98, -0.96, 13.84], [-3.32, 0.0, 13.84], [-0.0, -3.84, 15.8], [-4.98, -0.96, 15.8], [0.0, 0.0, 16.85], [-3.32, 0.0, 16.85], [1.66, -4.79, 17.9], [-3.32, -1.92, 17.9], [1.66, -4.79, 19.85], [0.0, 0.0, 19.85], [-3.32, -1.92, 19.85], [-3.32, 0.0, 19.85], [1.61, -4.86, 21.82], [-3.25, -1.89, 21.83], [-0.05, -0.0, 22.81], [-0.0, -5.74, 23.04], [0.27, -3.49, 24.08], [-5.11, -1.08, 23.75], [-1.22, -2.64, 26.14], [-5.33, -2.11, 25.24], [-3.61, -3.65, 37.56], [-1.94, -1.61, 36.99], [0.43, -3.23, 36.99], [-6.0, -0.37, 36.99], [-0.29, -5.57, 36.25], [-1.92, -3.57, 35.76], [-4.53, -2.23, 35.76], [2.26, -5.17, 35.76], [-0.29, -1.74, 35.03], [-1.99, -5.56, 34.39], [-2.77, -1.3, 34.39], [0.57, -4.1, 34.39], [-3.61, -3.65, 33.75], [-5.26, -1.74, 33.05], [-1.12, -0.28, 33.05], [-1.13, -3.18, 33.05], [-0.29, -5.57, 32.41], [1.37, -3.65, 31.73], [-2.78, -5.09, 31.73], [-2.78, -2.21, 31.73], [-0.28, -1.74, 31.06], [1.39, -5.57, 30.4], [-1.13, -4.12, 30.4], [-4.43, -1.28, 30.4], [-3.63, -3.64, 29.69], [-1.98, -1.75, 29.11], [0.57, -3.18, 29.06], [-6.06, -0.22, 29.12], [-0.27, -5.56, 28.45], [-1.94, -3.67, 27.67], [-4.37, -2.17, 27.59], [2.09, -5.14, 27.74], [-0.24, -1.65, 27.34], [-1.85, -5.74, 26.56], [-2.47, -1.09, 26.21], [0.2, -4.09, 26.3]], "relaxed_positions_A": [[-1.29, -4.58, 7.94], [-2.06, -3.11, 7.24], [-0.04, -1.94, 9.8], [-1.62, -4.77, 9.72], [1.62, -2.9, 10.76], [-1.63, -2.86, 10.92], [-1.67, -0.96, 11.92], [-3.31, -3.83, 11.85], [-1.66, -0.96, 13.84], [1.66, -2.88, 13.84], [-3.32, -3.84, 13.84], [-1.66, -2.88, 13.84], [-1.66, -0.96, 15.8], [-3.32, -3.84, 15.8], [1.66, -2.88, 16.85], [-1.66, -2.88, 16.85], [0.0, -1.92, 17.9], [-1.66, -4.79, 17.9], [0.0, -1.92, 19.85], [1.66, -2.88, 19.85], [-1.66, -4.79, 19.85], [-1.66, -2.88, 19.85], [-0.08, -1.91, 21.77], [-1.65, -4.8, 21.89], [-4.99, -2.91, 22.56], [-1.64, -2.86, 22.97], [-1.73, -0.98, 24.06], [-3.35, -3.88, 23.91], [-0.31, -5.55, 25.44], [-3.68, -4.04, 25.76], [-2.95, -1.71, 7.94], [-3.72, -0.23, 7.24], [1.62, -4.82, 9.8], [-3.28, -1.89, 9.72], [-0.04, -0.02, 10.76], [0.03, -5.73, 10.92], [-0.01, -3.84, 11.92], [-4.97, -0.95, 11.85], [0.0, -3.84, 13.84], [0.0, 0.0, 13.84], [-4.98, -0.96, 13.84], [-3.32, 0.0, 13.84], [0.0, -3.84, 15.8], [-4.98, -0.96, 15.8], [0.0, 0.0, 16.85], [-3.32, 0.0, 16.85], [1.66, -4.79, 17.9], [-3.32, -1.92, 17.9], [1.66, -4.79, 19.85], [0.0, 0.0, 19.85], [-3.32, -1.92, 19.85], [-3.32, 0.0, 19.85], [1.63, -4.87, 21.8], [-3.28, -1.9, 21.82], [-0.06, -0.04, 22.83], [-0.02, -5.72, 23.03], [0.15, -3.67, 23.97], [-5.1, -1.11, 23.79], [-1.09, -2.47, 26.19], [-5.06, -1.97, 25.4], [-3.53, -3.55, 37.65], [-1.86, -1.51, 37.08], [0.52, -3.12, 37.08], [-5.92, -0.27, 37.08], [-0.21, -5.47, 36.34], [-1.83, -3.47, 35.86], [-4.45, -2.12, 35.86], [2.34, -5.07, 35.86], [-0.21, -1.64, 35.13], [-1.91, -5.46, 34.48], [-2.68, -1.2, 34.48], [0.65, -4.0, 34.48], [-3.53, -3.55, 33.84], [-5.17, -1.64, 33.15], [-1.04, -0.18, 33.15], [-1.05, -3.08, 33.15], [-0.21, -5.47, 32.5], [1.45, -3.55, 31.83], [-2.69, -4.99, 31.83], [-2.69, -2.11, 31.83], [-0.19, -1.64, 31.15], [1.5, -5.46, 30.48], [-1.06, -3.99, 30.47], [-4.35, -1.2, 30.48], [-3.53, -3.56, 29.8], [-1.89, -1.66, 29.19], [0.68, -3.1, 29.15], [-5.93, -0.13, 29.2], [-0.14, -5.46, 28.57], [-1.83, -3.53, 27.72], [-4.25, -2.06, 27.72], [2.2, -5.06, 27.79], [-0.13, -1.56, 27.41], [-1.75, -5.62, 26.72], [-2.39, -0.98, 26.25], [0.27, -3.97, 26.2]], "largest_force_eV_per_A": 0.028}, "notes_on_the_results": {"warnings": ["InGaO₃'s bare levels, and so the dipole, are those of its partly filled plane, and may be far from a real surface's. So may the line-up, where the crystals hardly bond.", "The Fermi level has reached r²SCAN's own conduction band, whose carriers hold it back, so the barriers are less sure. The edges are read just behind the relaxed atoms.", "A negative barrier's size isn't reliable, since the edges were corrected after the charge had settled, and the k-mesh misses the band's extremum. It means that there is little or no barrier, and that the other is about the gap.", "The joined cell has rearranged, moving an atom of O in InGaO₃ by 3.4 Å, and another search could end elsewhere.", "The crystals have begun to react or mix, and the values include that. These atoms have lost at least half of their shortest bonds to their own crystal, and are bonded to the other: 1 O of InGaO₃ (from Ga to V), 2 Ga of InGaO₃ (from O to V) and 1 O of InGaO₃ (from Ga to Si)."]}, "run_times": ["structure search with the learned potential PET-MAD and D3 (96 atoms): 455 s on 16 vCPUs (AMD EPYC).", "r²SCAN+rVV10 potentials and edges of a bulk crystal in our DFT code (10 atoms): 6 s on 16 vCPUs (AMD EPYC).", "HSE06 band edges of a bulk crystal in our DFT code (10 atoms): 8 s on 16 vCPUs (AMD EPYC).", "r²SCAN+rVV10 relaxation of a slab in our DFT code, 5 runs (36 to 96 atoms): 61 to 292 s each on 16 vCPUs (AMD EPYC, Intel Xeon).", "r²SCAN+rVV10 single point of a slab in our DFT code, 5 runs (36 to 96 atoms): 49 to 244 s each on 16 vCPUs (AMD EPYC, Intel Xeon)."]}